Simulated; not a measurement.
{"property": "local vibrational modes of a defect", "host": "wurtzite AlN", "formula": "AlN", "defect": "B on a site of Al paired with B on a site of Al", "symbol": "B_Al–B_Al", "charge": "+1", "space_group_of_the_host": "P6_3mc", "series": ["Local modes of B on a site of Al paired with another defect, in wurtzite AlN", "Local modes of B_Al–B_Al in wurtzite AlN, by charge", "Local modes of B_Al–B_Al(+1) across hosts"], "method": "Every value is calculated by DFT, and not measured, in the plane-wave PAW program VASP 6.6.1, and is in the meta-GGA r²SCAN unless it's under another method's name. The cell has 72 sites, on the lattice of r²SCAN in our DFT code, with one mean-value k-point, a cutoff of 500 eV and the PAW files Al, B_GW and N_GW_new. Its charge has a uniform background, and its forces no correction for that. Each run began with a rough one in PBEsol, from neutral atoms, whose mismatch in charge can set off a BRMIX warning there. The form and spin that it starts from were the lowest at this charge in HSE06, in a search of many sites, shapes and spins in our DFT code, on an earlier build, in which this charge is stable for some Fermi levels. That leaves out states whose carrier spreads into the host's bands. Such a search misses a lower form in about 4% of cases. r²SCAN relaxed that start, and moved each light atom (B#1 and B#2) by ±0.02 Å along three axes. The other force constants began as the perfect supercell's in r²SCAN, with guessed springs for new bonds. Those that a local mode needs were then calculated, by further moves along it, until at least 95% of it lay along calculated moves. That analysis is by our own code. To compare methods, the screened hybrid HSE06 and the GGAs PBEsol and RPBE were each set to relax the defect in that cell, and to move it there along the highest of those modes, up to three (only the highest of a degenerate set), allowing for a small change in their shape. All keep that one lattice. Each method's own would change its values. There is no dispersion term, spin–orbit coupling, temperature or zero-point expansion of the lattice.", "lab_check": "For modes of heavier atoms, r²SCAN passed a check against 45 measured lines in semiconductors, with none in an oxide. It found no mode for one. Its harmonic values of the rest were 2.0% off on average and 9% at worst, and its changes between defects in one host were 8% off, with the right sign in 269 of the 270 that were over 3%. HSE06 was about 2% off, and PBEsol and RPBE 3 to 4% too low. Over both H and heavier atoms, 45 isotope shifts were 4.6% off. Most of the measured lines were read in abstracts, reviews and tables, and no mode in a gap of the host's bands was among them.", "known_error": "In 95 defects in oxides, nitrides and other crystals with wide gaps, a cell of about twice this size changed local modes by 0.5% on average and 2.6% at most, but for one that relaxed otherwise. A 2×2×2 k-mesh changed those of about 120 defects by 0.2% on average and 3% at most. Harder PAW files at 950 eV changed 115 defects' modes by 0.5% on average and 7% at most. Moving every atom changed three defects' by at most 0.2%. A mode near a band's edge can count as local in one cell and not in another, and one can be missed if it's weakly localised, above all in a gap, or if it lies mostly on a displaced neighbour. Under 1,000 cm⁻¹ HSE06's values, which come from its forces, are now and then rough. ", "definitions": "A local mode here lies outside the perfect crystal's phonon bands (over 1% above their top, or in a gap and 2.5% clear of them), and has at least 30% of its kinetic energy on the light atoms and their neighbours. The defect's other atoms may have modes of their own, which are given apart, and only where they were calculated and lie over 2% above the bands. The point group is that of the atoms within about 3 Å of the defect, to 0.05 Å. Modes that it makes degenerate are given as one, at their mean, since the cell's shape and its k-points can split them, and can lower the point group too. Wavenumbers are harmonic unless they're called anharmonic, and are for each element's commonest isotope. Whether a mode shows in infrared absorption or Raman scattering isn't calculated. A light atom's force constants and own wavenumbers are with every other atom held, along its three principal axes, and aren't lines of a spectrum. Its quartiles are those of the wavenumbers among which its kinetic energy along that axis is shared once all atoms move. Inside the host's bands these are rough, since they rest mostly on the perfect crystal's force constants, and are no sharp lines. A small v is a vacancy.", "structure_in_r²SCAN": {"shape": "One B lies 0.53 Å from a 4-fold site of Al, with 3 N at 1.53 Å. One B lies on a 4-fold site of Al, with 4 N at 1.60 to 1.67 Å. Those two atoms are 3.63 Å apart.", "point_group": "C1", "atoms_Å": {"B#1": "0.000 0.000 0.000", "B#2": "-2.010 -3.013 -0.153", "N#3": "0.970 -0.969 -0.673", "N#4": "-0.348 -0.204 1.474", "N#5": "-0.366 1.325 -0.670", "N#6": "-2.224 -1.558 -0.777", "N#7": "-1.979 -2.955 1.500", "N#8": "-0.628 -3.741 -0.712", "N#9": "-3.392 -3.778 -0.709"}, "largest_force_left_eV/Å": 0.005}, "electrons_in_r²SCAN": {"net_spin_μB": 1, "moments_in_the_atoms'_spheres_μB": {"N#6": 0.58, "N#9": 0.08}, "least_gap_within_one_spin_at_the_k_point_eV": 1.84, "energies_of_other_net_spins_above_it_unrelaxed_eV": {"3 μB": 5.15}}, "top_of_the_host's_phonon_bands_in_r²SCAN": "898 cm⁻¹, from the force constants of a perfect cell of 160 sites. Those lack the long-range field of the longest longitudinal optical waves, which may lie higher, or in a gap. Without that field a gap among the optical bands can also close, and a mode in it then isn't listed.", "local_modes": [{"r²SCAN_wavenumber_cm⁻¹": 965, "degeneracy": 1, "lies": "7% above the host's phonon bands", "shares_of_its_kinetic_energy": {"B#1": 0.59, "N#3": 0.13, "N#5": 0.08, "N#4": 0.03}, "moves_for_a_longest_of_1": {"B#1": "-0.55 0.81 0.18", "B#2": "-0.05 0.03 0.01", "N#3": "0.23 -0.32 -0.15", "N#4": "0.12 -0.16 -0.07", "N#5": "0.16 -0.29 0.05", "N#8": "0.04 0.06 0.00"}, "changes_of_bonds_with_those_moves": {"B#1–N#3": 1.36, "B#1–N#4": -0.26, "B#1–N#5": -1.07}, "direction_of_B#1's_move": "80° from the c axis", "isotopes_in_r²SCAN": [{"change": "¹⁰B in place of ¹¹B at B#1 and B#2", "wavenumber_cm⁻¹": 994, "shift_cm⁻¹": 28.9}], "by_method_cm⁻¹": {"r²SCAN": 965, "HSE06": 995, "PBEsol": 980, "RPBE": 977}, "methods'_range_as_%_of_their_mean": 3.1}, {"r²SCAN_wavenumber_cm⁻¹": 958, "degeneracy": 1, "lies": "7% above the host's phonon bands", "shares_of_its_kinetic_energy": {"B#1": 0.59, "N#4": 0.13, "N#5": 0.08, "N#3": 0.04}, "moves_for_a_longest_of_1": {"B#1": "0.18 0.32 -0.93", "B#2": "0.01 -0.02 -0.07", "N#3": "-0.07 0.00 0.22", "N#4": "-0.10 -0.10 0.39", "N#5": "0.02 -0.18 0.26", "N#7": "0.03 0.07 0.01"}, "changes_of_bonds_with_those_moves": {"B#1–N#3": -0.46, "B#1–N#4": 1.4, "B#1–N#5": -0.92}, "direction_of_B#1's_move": "21° from the c axis", "isotopes_in_r²SCAN": [{"change": "¹⁰B in place of ¹¹B at B#1 and B#2", "wavenumber_cm⁻¹": 987, "shift_cm⁻¹": 28.6}], "by_method_cm⁻¹": {"r²SCAN": 958, "HSE06": 986, "PBEsol": 971, "RPBE": 968}, "methods'_range_as_%_of_their_mean": 2.8}], "light_atoms_in_r²SCAN": [{"atom": "B#1", "neighbours_Å": {"N#3": 1.527, "N#4": 1.528, "N#5": 1.53}, "principal_axes": [{"axis": "-0.57 0.78 0.26", "force_constant_eV/Å²": 27.3, "own_wavenumber_cm⁻¹": 822, "quartiles_cm⁻¹": [520, 960, 960]}, {"axis": "0.13 0.40 -0.91", "force_constant_eV/Å²": 26.9, "own_wavenumber_cm⁻¹": 816, "quartiles_cm⁻¹": [510, 960, 960]}, {"axis": "0.81 0.49 0.33", "force_constant_eV/Å²": 17.7, "own_wavenumber_cm⁻¹": 660, "quartiles_cm⁻¹": [510, 720, 760]}]}, {"atom": "B#2", "neighbours_Å": {"N#6": 1.598, "N#7": 1.654, "N#8": 1.659, "N#9": 1.674}, "principal_axes": [{"axis": "0.19 -0.87 0.46", "force_constant_eV/Å²": 20.2, "own_wavenumber_cm⁻¹": 707, "quartiles_cm⁻¹": [570, 720, 850]}, {"axis": "-0.45 0.34 0.82", "force_constant_eV/Å²": 16.7, "own_wavenumber_cm⁻¹": 641, "quartiles_cm⁻¹": [530, 590, 760]}, {"axis": "0.87 0.37 0.33", "force_constant_eV/Å²": 13.2, "own_wavenumber_cm⁻¹": 572, "quartiles_cm⁻¹": [470, 560, 650]}]}], "bonds_by_method_Å": {"mean from B#1 to N#3, N#4 and N#5": {"r²SCAN": 1.528, "HSE06": 1.523, "PBEsol": 1.524, "RPBE": 1.527}, "mean from B#2 to N#6, N#7 and N#8": {"r²SCAN": 1.637, "HSE06": 1.632, "PBEsol": 1.622, "RPBE": 1.628}}, "host_crystal": {"primitive_cell_Å": ["3.1071 0.0000 0.0000", "-1.5536 2.6908 0.0000", "0.0000 0.0000 4.9789"], "supercell_matrices": {"72 sites": [[-3, -1, -1], [3, 1, -1], [0, -3, 1]]}}, "run_times": ["r²SCAN relaxation, force constants and local modes, in VASP, in the small cell (72 atoms): 12,887 s on 16 vCPUs (AMD EPYC).", "HSE06 relaxation and displacements, in VASP, in the small cell (72 atoms): 1,035 s on 32 vCPUs (AMD EPYC).", "PBEsol relaxation and displacements, in VASP, in the small cell (72 atoms): 526 s on 16 vCPUs (AMD EPYC).", "RPBE relaxation and displacements, in VASP, in the small cell (72 atoms): 303 s on 16 vCPUs (AMD EPYC).", "r²SCAN single point at another spin, in VASP, in the small cell (72 atoms): 66 s on 16 vCPUs (AMD EPYC)."]}